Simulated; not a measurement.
{"property": "how strain changes a point defect's energies", "host": "rock-salt MgO", "formula": "MgO", "defect": "Ag on a site of Mg", "symbol": "Ag_Mg", "method": "Plane-wave PAW DFT, in a supercell of 160 sites with one k-point away from Γ, Gaussian smearing of 0.01 eV and no symmetry, at 0 K and without vibrations, dispersion or spin–orbit coupling. Each charge starts from its own lowest site, structure and spin, which a search of many sites, rebonded shapes and random moves had found in r²SCAN and HSE06, without strain. HSE06 relaxed the atoms to 0.005 eV/Å without strain, and to 0.01 at each strain of the series. DD-r²SCAN and r²SCAN each moved the atoms again, without strain. Each method has its own lattice and elastic constants, and its cutoff's middle is 510 eV in HSE06, 570 eV in DD-r²SCAN and 570 eV in r²SCAN. DD-r²SCAN is a dielectric-dependent global hybrid on r²SCAN, whose 33.3% of exact exchange is the inverse of r²SCAN's optical permittivity. G₀W₀ gives only the slope of the host's gap, on r²SCAN's orbitals and lattice and among 6×6×6 k-points. Each relaxed cell was searched for lower electronic states, with an open shell's net spin held. A strained one starts from the unstrained structure and magnetic order, so another form may come lower under strain. Dipoles come from the stress less the perfect supercell's, averaged over the defect's own symmetry. Charged formation energies have Kumagai and Oba's correction, with r²SCAN's static permittivity and its slope in the strain. Their dipoles take the band edge's own slope, in place of the program's estimated offset.", "known_error": "Against measurements, and as a share of their mean size, HSE06 missed the volumes of 12 dopants in Si, Ge, GaAs and diamond by 20% on average, the pressure shifts of 16 levels in Si, Ge, GaAs and InP by 19%, and the traceless dipoles of 6 defects in Si and diamond by 26%, with every clear sign right. Most of those levels' shifts are largely the band's own. No other host was checked, and so no oxide or nitride.", "definitions": "Strain and stress are positive in tension. The conventional cell's a lies along x and its b in the plane of x and y, and tensors are listed as xx, yy, zz, yz, xz and xy. The elastic dipole is minus the formation energy's slope in the strain, with the atoms' chemical potentials fixed. The relaxation volume is that energy's slope in the pressure, where 1 Å³ is 6.24 meV/GPa. It's the crystal's change of volume at a fixed number of sites. An atom's listed neighbours are only its nearest, and may leave out bonds that are over about a tenth longer. A charged defect's values depend on where its electrons go, and have the Fermi level tied to the valence band's top unless they name the conduction band. Where a strain splits either edge, dipoles and slopes take its mean, while the series takes the highest valence state and the lowest conduction one. Under biaxial strain the crystal is a film on the named plane with a free face, and under uniaxial stress a bar along the named direction with free sides, both by linear elasticity. Slopes are for the printed orientation under each equivalent plane or direction. The series takes at each sign the one that lowers the energy most, as if the defect could turn. Each charge is oriented and turned by itself, so the difference of two charges' printed slopes needn't be a level's.", "notes": ["By the search it can also take the charge +2, at which it wasn't strained.", "All the methods share a supercell and k-point that needn't have the host's symmetry. Where an unpaired electron has nearly equal orbitals to choose from, that can pick one or turn the dipole.", "In HSE06 a first series tipped the charge 0 into a form that is 0.01 eV lower even without strain, and all its values are for that form."], "host_crystal": {"space_group": "Fm-3m", "a_b_c_Å": {"HSE06": [4.202, 4.202, 4.202], "DD-r²SCAN": [4.166, 4.166, 4.166], "r²SCAN": [4.204, 4.204, 4.204]}, "volume_per_atom_Å3": {"HSE06": 9.27, "DD-r²SCAN": 9.04, "r²SCAN": 9.29}, "bulk_modulus_GPa": {"HSE06": 167, "DD-r²SCAN": 181, "r²SCAN": 167}, "elastic_constants_in_HSE06_GPa": {"C11": 306, "C12": 97, "C44": 155}, "band_gap_eV": {"HSE06": 6.55, "DD-r²SCAN": 8.94, "r²SCAN": 5.69}, "gap_under_pressure_meV_per_GPa": {"HSE06": 64.5, "DD-r²SCAN": 64.7, "r²SCAN": 61.2, "G₀W₀": 73.0}, "dipole_to_add_per_unit_charge_for_the_conduction_band_in_HSE06_eV": [10.8, 10.8, 10.8, 0.0, 0.0, 0.0]}, "states": [{"charge": 1, "net_spin_μB": 2, "structure_in_HSE06": {"point_group_within_0.04_Å": "m-3m", "in_words": "One Ag has 6 O at 2.15 Å and 12 Mg at 3.01 Å, and lies on a site of Mg, which in the perfect crystal has 6 neighbours at a mean 2.10 Å. The largest moments, in μB, are 0.77 on Ag, 0.18 on O, 0.18 on O and 0.18 on O.", "nearest_atoms_Å": ["Ag 0.00 0.00 0.00", "O 0.00 0.00 -2.15", "O 0.00 0.00 2.15", "O 0.00 -2.15 0.00", "O 2.15 0.00 0.00", "O -2.15 0.00 0.00", "O 0.00 2.15 0.00", "Mg -2.13 2.13 0.00", "Mg -2.13 0.00 2.13", "Mg 0.00 2.13 2.13", "Mg 2.13 2.13 0.00", "Mg -2.13 -2.13 0.00", "Mg 0.00 -2.13 -2.13", "Mg 2.13 0.00 -2.13", "Mg 2.13 -2.13 0.00", "Mg -2.13 0.00 -2.13", "Mg 0.00 2.13 -2.13", "Mg 0.00 -2.13 2.13", "Mg 2.13 0.00 2.13"]}, "Bader_charges_and_volumes_in_HSE06": "Ag +1.15 e and 11.9 Å³; the perfect host's Mg +1.74 e and 4.5 Å³; the perfect host's O -1.74 e and 14.1 Å³", "elastic_dipole_eV": {"HSE06": [5.9, 5.9, 5.9, 0.0, 0.0, 0.0], "DD-r²SCAN": [6.0, 6.0, 6.0, 0.0, 0.0, 0.0], "r²SCAN": [6.5, 6.5, 6.5, 0.0, 0.0, 0.0]}, "relaxation_volume_Å3": {"HSE06": 5.7, "DD-r²SCAN": 5.3, "r²SCAN": 6.2}, "relaxation_volume_with_the_Fermi_level_at_the_conduction_band_Å3": {"HSE06": 16.0, "DD-r²SCAN": 15.7, "r²SCAN": 16.0}, "slopes_of_the_formation_energy": {"meV_per_%_of_biaxial_strain": {"(0 0 1), (0 1 0), (1 0 0)": {"HSE06": -80, "DD-r²SCAN": -84, "r²SCAN": -90}}, "meV_per_%_of_strain_under_uniaxial_stress": {"[1 1 0], [1 -1 0], [1 0 -1], [0 1 1], [1 0 1], [0 1 -1]": {"HSE06": -38, "DD-r²SCAN": -39, "r²SCAN": -43}}}}, {"charge": 0, "net_spin_μB": 1, "structure_in_HSE06": {"point_group_within_0.04_Å": "4/mmm", "in_words": "One Ag has 6 O at 2.17 to 2.31 Å and 12 Mg at 2.98 to 2.99 Å, and lies on a site of Mg, which in the perfect crystal has 6 neighbours at a mean 2.10 Å. The largest moments, in μB, are 0.50 on Ag, 0.12 on O, 0.12 on O and 0.12 on O.", "nearest_atoms_Å": ["Ag 0.00 0.00 0.00", "O 0.00 0.00 -2.17", "O 0.00 0.00 2.17", "O 2.17 0.00 0.00", "O -2.17 0.00 0.00", "O 0.00 -2.31 0.00", "O 0.00 2.31 0.00", "Mg -2.09 2.14 0.00", "Mg -2.11 0.00 2.11", "Mg 0.00 2.14 2.09", "Mg 2.09 2.14 0.00", "Mg -2.09 -2.14 0.00", "Mg 0.00 -2.14 -2.09", "Mg 2.11 0.00 -2.11", "Mg 2.09 -2.14 0.00", "Mg -2.11 0.00 -2.11", "Mg 0.00 2.14 -2.09", "Mg 0.00 -2.14 2.09", "Mg 2.11 0.00 2.11"]}, "Bader_charges_and_volumes_in_HSE06": "Ag +0.91 e and 12.9 Å³", "elastic_dipole_eV": {"HSE06": [5.6, 12.8, 5.6, 0.0, 0.0, 0.0], "DD-r²SCAN": [5.9, 13.7, 5.9, 0.0, 0.0, 0.0], "r²SCAN": [6.0, 12.9, 6.0, 0.0, 0.0, 0.0]}, "relaxation_volume_Å3": {"HSE06": 7.7, "DD-r²SCAN": 7.5, "r²SCAN": 8.0}, "slopes_of_the_formation_energy": {"meV_per_%_of_biaxial_strain": {"(0 0 1), (1 0 0)": {"HSE06": -148, "DD-r²SCAN": -161, "r²SCAN": -152}, "(0 1 0)": {"HSE06": -30, "DD-r²SCAN": -35, "r²SCAN": -41}}, "meV_per_%_of_strain_under_uniaxial_stress": {"[1 1 0], [1 -1 0], [0 1 1], [0 1 -1]": {"HSE06": -71, "DD-r²SCAN": -75, "r²SCAN": -72}, "[1 0 -1], [1 0 1]": {"HSE06": -15, "DD-r²SCAN": -17, "r²SCAN": -20}}}}, {"charge": -1, "net_spin_μB": 0, "structure_in_HSE06": {"point_group_within_0.1_Å": "m-3m", "in_words": "One Ag has 6 O at 2.30 Å and 12 Mg at 2.96 Å, and lies on a site of Mg, which in the perfect crystal has 6 neighbours at a mean 2.10 Å.", "nearest_atoms_Å": ["Ag 0.00 0.00 0.00", "O 0.00 -2.30 0.00", "O 2.30 0.00 0.00", "O -2.30 0.00 0.00", "O 0.00 2.30 0.00", "O 0.00 0.00 2.30", "O 0.00 0.00 -2.30", "Mg 0.00 2.09 -2.09", "Mg 2.09 2.09 0.00", "Mg 0.00 -2.09 2.09", "Mg 2.09 0.00 -2.09", "Mg 2.09 0.00 2.09", "Mg 0.00 -2.09 -2.09", "Mg -2.09 2.09 0.00", "Mg -2.09 0.00 2.09", "Mg 0.00 2.09 2.09", "Mg -2.09 0.00 -2.09", "Mg -2.09 -2.09 0.00", "Mg 2.09 -2.09 0.00"]}, "Bader_charges_and_volumes_in_HSE06": "Ag +0.49 e and 14.4 Å³", "elastic_dipole_eV": {"HSE06": [12.5, 12.5, 12.5, 0.0, 0.0, 0.0], "DD-r²SCAN": [13.4, 13.4, 13.4, 0.0, 0.0, 0.0], "r²SCAN": [12.4, 12.4, 12.4, 0.0, 0.0, 0.0]}, "relaxation_volume_Å3": {"HSE06": 12.0, "DD-r²SCAN": 11.9, "r²SCAN": 11.9}, "relaxation_volume_with_the_Fermi_level_at_the_conduction_band_Å3": {"HSE06": 1.7, "DD-r²SCAN": 1.5, "r²SCAN": 2.1}, "slopes_of_the_formation_energy": {"meV_per_%_of_biaxial_strain": {"(0 0 1), (0 1 0), (1 0 0)": {"HSE06": -170, "DD-r²SCAN": -188, "r²SCAN": -172}}, "meV_per_%_of_strain_under_uniaxial_stress": {"[1 1 0], [1 -1 0], [1 0 -1], [0 1 1], [1 0 1], [0 1 -1]": {"HSE06": -81, "DD-r²SCAN": -88, "r²SCAN": -82}}}}], "levels": [{"transition": "(+1/0)", "above_the_valence_band_eV": {"HSE06": 1.65, "DD-r²SCAN": 2.62, "r²SCAN": 1.15}, "growth_of_its_distance_from_the_valence_band_meV_per_GPa": {"HSE06": 13, "DD-r²SCAN": 14, "r²SCAN": 11}, "growth_of_its_distance_from_the_conduction_band_meV_per_GPa": {"HSE06": 52, "DD-r²SCAN": 51, "r²SCAN": 50}}, {"transition": "(0/-1)", "above_the_valence_band_eV": {"HSE06": 2.64, "DD-r²SCAN": 3.76, "r²SCAN": 2.07}, "growth_of_its_distance_from_the_valence_band_meV_per_GPa": {"HSE06": 27, "DD-r²SCAN": 27, "r²SCAN": 25}, "growth_of_its_distance_from_the_conduction_band_meV_per_GPa": {"HSE06": 38, "DD-r²SCAN": 37, "r²SCAN": 37}}], "agreement_of_the_methods": "Each of the defect's volumes and slopes has 3 methods. Of the 17 that aren't close to zero, they agree on every sign, and their range is a median 9% of the largest size. They agree on the order of the charges' volumes.", "series_in_HSE06": {"hydrostatic_pressure": {"volume_change_%": [-1.5, 0.0, 1.5], "pressure_GPa": [2.59, 0.0, -2.42], "band_gap_eV": [6.718, 6.554, 6.395], "charge_+1": {"change_in_formation_energy_meV": [92, 0, -87], "the_same_at_the_conduction_band_meV": [255, 0, -247], "mean_distance_from_Ag_to_its_6_nearest_O_Å": [2.136, 2.145, 2.155]}, "charge_0": {"change_in_formation_energy_meV": [122, 0, -118], "mean_distance_from_Ag_to_its_6_nearest_O_Å": [2.208, 2.218, 2.228]}, "charge_-1": {"change_in_formation_energy_meV": [190, 0, -184], "mean_distance_from_Ag_to_its_6_nearest_O_Å": [2.291, 2.302, 2.313]}, "(+1/0)_above_the_valence_band_eV": [1.676, 1.645, 1.615], "(0/-1)_above_the_valence_band_eV": [2.71, 2.642, 2.576]}, "biaxial_strain_on_(0 0 1)_unless_another_is_named": {"strain_%": [-2.0, -1.0, 0.0, 1.0, 2.0], "stress_GPa": [-7.76, -3.63, 0.0, 3.2, 6.02], "volume_change_per_unit_strain": 1.36, "band_gap_eV": [6.792, 6.671, 6.554, 6.392, 6.232], "rise_of_the_valence_top_beyond_its_mean_slope_meV": [51, 29, 0, 15, 28], "charge_+1": {"change_in_formation_energy_meV": [238, 116, 0, -60, -110], "the_same_at_the_conduction_band_meV": [475, 232, 0, -222, -432], "mean_distance_from_Ag_to_its_6_nearest_O_Å": [2.129, 2.137, 2.145, 2.153, 2.161]}, "charge_0": {"plane": ["(0 1 0)", "(0 1 0)", null, "(0 0 1)", "(0 0 1)"], "change_in_formation_energy_meV": [79, 35, 0, -154, -302], "mean_distance_from_Ag_to_its_6_nearest_O_Å": [2.203, 2.211, 2.218, 2.229, 2.24]}, "charge_-1": {"change_in_formation_energy_meV": [304, 145, 0, -181, -354], "mean_distance_from_Ag_to_its_6_nearest_O_Å": [2.282, 2.292, 2.302, 2.313, 2.323]}, "(+1/0)_above_the_valence_band_eV": [1.487, 1.565, 1.645, 1.551, 1.453], "(0/-1)_above_the_valence_band_eV": [2.867, 2.752, 2.642, 2.615, 2.59]}, "uniaxial_stress_along_[1 1 0]_unless_another_is_named": {"strain_%": [-1.0, 0.0, 1.0], "stress_GPa": [-3.36, 0.0, 3.15], "volume_change_per_unit_strain": 0.65, "band_gap_eV": [6.59, 6.554, 6.438], "rise_of_the_valence_top_beyond_its_mean_slope_meV": [33, 0, 45], "charge_+1": {"change_in_formation_energy_meV": [72, 0, 7], "the_same_at_the_conduction_band_meV": [107, 0, -109], "mean_distance_from_Ag_to_its_6_nearest_O_Å": [2.142, 2.145, 2.149]}, "charge_0": {"direction": ["[1 0 -1]", null, "[1 1 0]"], "change_in_formation_energy_meV": [15, 0, -74], "mean_distance_from_Ag_to_its_6_nearest_O_Å": [2.215, 2.218, 2.223]}, "charge_-1": {"change_in_formation_energy_meV": [47, 0, -127], "mean_distance_from_Ag_to_its_6_nearest_O_Å": [2.297, 2.302, 2.307]}, "(+1/0)_above_the_valence_band_eV": [1.588, 1.645, 1.564], "(0/-1)_above_the_valence_band_eV": [2.675, 2.642, 2.589]}}, "run_times": ["HSE06 relaxation and search for lower states of the perfect supercell, in the DFT code (160 atoms): 27 s on one H100.", "HSE06 relaxation and search for lower states, in the DFT code, 4 runs (160 atoms): 28 to 34 s each on one H100.", "HSE06 relaxations and searches for lower states under strain of the perfect supercell, in the DFT code (160 atoms): 40 s on one H100.", "HSE06 relaxations and searches for lower states under strain of the perfect supercell, in the DFT code, 4 runs (160 atoms): 38 to 82 s each on one H200.", "HSE06 relaxations and searches for lower states under strain, in the DFT code, 4 runs (160 atoms): 149 to 273 s each on one H100.", "DD-r²SCAN relaxation and search for lower states of the perfect supercell, in the DFT code (160 atoms): 33 s on one H200.", "DD-r²SCAN relaxation and search for lower states, in the DFT code, 3 runs (160 atoms): 40 to 51 s each on one H100.", "r²SCAN relaxation and search for lower states of the perfect supercell, in the DFT code (160 atoms): 104 s on 8 vCPUs (AMD EPYC).", "r²SCAN relaxation and search for lower states, in the DFT code, 3 runs (160 atoms): 243 to 371 s each on 8 vCPUs (Intel Xeon)."]}